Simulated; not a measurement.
{"material": "Fm-3m Co₂FeAl(110) on F-43m TiNiSn(110)", "family": "metals on semiconductors and insulators", "design": {"substrate": "TiNiSn", "film": "Co2FeAl", "fit": 1}, "method": "One abrupt interface between two stoichiometric slabs in vacuum, at 0 K, with the film strained to the substrate. Each crystal was relaxed beforehand in r²SCAN+rVV10 in VASP. The learned potential PET-MAD ranked its faces and endings, and with D3 chose the arrangement, and but for a ferromagnet set the film's thinning and inner displacements and each slab's far face, which DFT holds as they are. r²SCAN+rVV10 in our DFT code (PAW, 480 eV, dipole correction) relaxed up to 6 Å on each side of the interface, and the same atoms of each slab alone, for up to three pairs of endings. The values are those of the pair with the highest work of separation less what its two cuts cost in the potential. Band edges are those of the unstrained bulk crystals in HSE06, plus any spin–orbit shift from r²SCAN in VASP, lined up by the atoms' potentials in each slab's middle, and followed to the interface along any field there.", "check_against_measurements": {"summary": "The barriers were compared with published measurements on 249 pairs, whatever face was measured and with a pair's two barriers related by its measured gap, and were 0.45 eV off for electrons and 0.53 for holes (root mean square), with the largest misses on wide gaps. Their differences between two substrates under one metal beat predicting none, though for electrons only narrowly without the gaps of over 5 eV, but those between two metals on one substrate didn't: they were 0.44 eV off against 0.38, though 70% of those measured at 0.2 eV or more had the right sign. The works were compared with those of 62 pairs, mostly from liquid drops on ceramics or glass and then raised by 28% (the median by which the solid metals' calculated surface energies exceed their liquids' measured surface tensions), and were 0.76 J/m² too high on average, most of all on nitrides, SiC and diamond, and their differences were worse than predicting none (1.04 against 0.54 J/m²). The dipole is unchecked. Where two metals' barriers were calculated to differ by 0.65 eV or more, the measured difference was typically a third of that, so a ranking of metals is the calculation's, and may not hold in real contacts. The 25 electron barriers that were calculated at 0.6 eV or less, with 1.5 eV or more for holes, were 0.5 eV too low on average. About a fifth of the library was added after this comparison: most of its magnets, ordered alloys and semimetals, every crystal of over 24 atoms, and those with Pr, Nd or a noble gas. Eleven electron barriers with those metals, seven of them Cr's, were then 0.77 eV off, or 0.43 without Cr on BN, which was 2.2 eV too low. Three more were stopped unfinished.", "properties": {"electron barrier": {"bar": "missed, with an error in a change of substrate of 0.63 eV, against a bar of 0.40 and 1.31 for predicting no change", "least_change_taken_as_resolved": "0.65 eV"}, "hole barrier": {"bar": "missed, with an error in a change of substrate of 0.80 eV, against a bar of 0.40 and 1.71 for predicting no change", "least_change_taken_as_resolved": "0.8 eV"}}, "failed": {"a barrier's change between two metals on one substrate": "an error of 0.44 eV, against a bar of 0.40 and 0.38 for predicting no change", "work of separation": "an error in a change of 1.04 J/m², against a bar of 0.45 and 0.54 for predicting no change"}}, "known_limit": "Against measurements of liquid metals on crystals with a gap, this method's works of separation did worse than predicting no change. They are those of ideal, clean faces, and can be many times the measured ones, above all on diamond, SiC and nitrides. Our DFT code often warns that a k-mesh, which is shifted off Γ, lacks the crystal's symmetry. For 107 bulk crystals with that warning, the HSE06 gaps were within 0.1 eV of VASP's. Its effect on the slabs is untested.", "warnings": ["Nothing tests whether the two crystals would react, or whether this interface could be grown. Other faces, endings or oxygen contents can give very different values."], "caution": "Some of these results are doubtful; see the notes after them.", "substrate": {"formula": "TiNiSn", "space_group": "F-43m", "lattice_lengths_A": [5.893, 5.893, 5.893], "face": "(110)", "cells_in_the_ending": 1, "outer_planes_before_relaxing": "TiNiSn, TiNiSn at 2.1 Å", "hse06_gap_eV": 0.6, "spin_orbit_coupling_included": true, "bare_ionisation_energy_eV": 4.86, "bare_electron_affinity_eV": 4.27}, "film": {"formula": "Co2FeAl", "space_group": "Fm-3m", "lattice_lengths_A": [5.644, 5.644, 5.644], "face": "(110)", "cells_in_the_ending": 1, "outer_planes_before_relaxing": "Co₂FeAl, Co₂FeAl at 2.0 Å", "bare_work_function_eV": 4.75}, "fit": "1 cell of Co₂FeAl(110) on 1 of TiNiSn(110), with [1-10] along [1-10], in 24.6 Å² and 57 atoms; the film is strained by +4.4% and +4.4% in the plane and −4.9% along its normal", "values": {"electron_barrier_eV": 0.17, "hole_barrier_eV": 0.42, "work_of_separation_J_per_m2": 4.44, "shortest_distance_across_A": 2.44, "interface_dipole_eV": 0.31}, "standard_errors": {}, "definitions": {"electron_barrier_eV": "The substrate's conduction edge less the Fermi level.", "hole_barrier_eV": "The Fermi level less the substrate's valence edge.", "work_of_separation_J_per_m2": "The energy to part the interface into two relaxed slabs, with the film still strained.", "shortest_distance_across_A": "The shortest distance between an atom of the substrate and one of the film.", "interface_dipole_eV": "How far joining raises the film's levels against the substrate's, from where a common vacuum level puts them."}, "search": ["the learned potential PET-MAD, with D3's dispersion, relaxed 32 placings, and has a work of separation of 4.42 J/m² for this one", "TiNiSn ends, before relaxing and in one cell of its face, in TiNiSn, TiNiSn at 2.1 Å", "Co₂FeAl ends, before relaxing and in one cell of its face, in Co₂FeAl, Co₂FeAl at 2.0 Å", "the potential has no spin, and was given Ni in place of Co and Cr in place of Fe", "in the search, ferromagnetic Co₂FeAl kept its bulk's structure throughout"], "other_endings": [], "bonding": "shortest distance across 2.44 Å (Al–Ni, the film's atom first); contacts within 1.17 times their covalent radii and 0.7 Å of both atoms' shortest: Al–Ni 4.1 per nm² at 2.44 Å, Co–Ti 8.1 per nm² at 2.47–2.50 Å, Fe–Ni 4.1 per nm² at 2.50 Å, Co–Sn 8.1 per nm² at 2.57 Å, Co–Ni 8.1 per nm² at 2.85 Å, Al–Ti 8.1 per nm² at 2.88 Å, Fe–Sn 8.1 per nm² at 2.94 Å", "structure": {"cell_A": [[4.167, 0.0, 0.0], [0.0, 5.893, 0.0], [0.0, 0.0, 46.08]], "symbols": "Ti Ni Sn Ti Ni Sn Ti Ni Sn Ti Ni Sn Ti Ni Sn Ti Ni Sn Ti Ni Sn Ti Ni Sn Ti Ni Sn Ti Ni Sn Ti Ni Sn Co Co Fe Al Co Co Fe Al Co Co Fe Al Co Co Fe Al Co Co Fe Al Co Co Fe Al", "substrate_atoms": 33, "positions_from_the_learned_potential_A": [[0.0, 5.79, 7.09], [2.08, 4.35, 7.08], [0.0, 2.87, 6.8], [2.09, 2.94, 8.99], [0.0, 1.46, 9.02], [2.08, 0.01, 9.06], [0.0, 0.0, 11.12], [2.08, 4.42, 11.12], [4.17, 2.95, 11.1], [2.08, 2.95, 13.19], [0.0, 1.47, 13.19], [2.08, 0.0, 13.19], [0.0, 0.0, 15.27], [2.08, 4.42, 15.27], [0.0, 2.95, 15.27], [2.08, 2.95, 17.35], [0.0, 1.47, 17.35], [2.08, 0.0, 17.35], [0.0, 0.0, 19.44], [2.08, 4.42, 19.44], [0.0, 2.95, 19.44], [2.08, 2.95, 21.52], [0.0, 1.47, 21.52], [2.08, 0.0, 21.52], [4.17, 0.01, 23.6], [2.08, 4.43, 23.61], [4.17, 2.96, 23.58], [2.08, 2.95, 25.64], [4.17, 1.48, 25.65], [2.08, 5.89, 25.69], [4.17, 0.04, 27.73], [2.08, 4.45, 27.84], [4.17, 2.93, 27.71], [2.08, 4.45, 39.28], [2.08, 1.5, 39.28], [4.17, 0.03, 39.28], [4.17, 2.97, 39.28], [4.17, 1.5, 37.38], [4.17, 4.45, 37.38], [2.08, 2.97, 37.38], [2.08, 0.03, 37.38], [2.08, 4.45, 35.48], [2.08, 1.5, 35.48], [4.17, 0.03, 35.48], [4.17, 2.97, 35.48], [4.17, 1.5, 33.58], [4.17, 4.45, 33.58], [2.08, 2.97, 33.58], [2.08, 0.03, 33.58], [2.08, 4.45, 31.68], [2.08, 1.5, 31.68], [4.17, 0.03, 31.68], [4.17, 2.97, 31.68], [4.17, 1.5, 29.79], [4.17, 4.45, 29.79], [2.08, 2.97, 29.79], [2.08, 0.03, 29.79]], "relaxed_positions_A": [[0.0, 5.79, 7.09], [2.08, 4.35, 7.08], [0.0, 2.87, 6.8], [2.09, 2.94, 8.99], [0.0, 1.46, 9.02], [2.08, 0.01, 9.06], [0.0, 0.0, 11.12], [2.08, 4.42, 11.12], [4.17, 2.95, 11.1], [2.08, 2.95, 13.19], [0.0, 1.47, 13.19], [2.08, 0.0, 13.19], [0.0, 0.0, 15.27], [2.08, 4.42, 15.27], [0.0, 2.95, 15.27], [2.08, 2.95, 17.35], [0.0, 1.47, 17.35], [2.08, 0.0, 17.35], [0.0, 0.0, 19.44], [2.08, 4.42, 19.44], [0.0, 2.95, 19.44], [2.08, 2.95, 21.52], [0.0, 1.47, 21.52], [2.08, 0.0, 21.52], [4.17, 0.01, 23.61], [2.08, 4.43, 23.61], [4.17, 2.96, 23.58], [2.08, 2.94, 25.65], [4.17, 1.48, 25.64], [2.08, 5.89, 25.7], [4.17, 0.05, 27.78], [2.08, 4.45, 27.84], [4.17, 2.92, 27.72], [2.08, 4.42, 39.43], [2.08, 1.47, 39.43], [4.17, -0.0, 39.43], [4.17, 2.94, 39.43], [4.17, 1.47, 37.53], [4.17, 4.42, 37.53], [2.08, 2.94, 37.53], [2.08, -0.0, 37.53], [2.08, 4.42, 35.63], [2.08, 1.47, 35.63], [4.17, -0.0, 35.63], [4.17, 2.94, 35.63], [4.17, 1.46, 33.69], [4.17, 4.42, 33.68], [2.08, 2.95, 33.68], [2.08, -0.01, 33.68], [2.08, 4.41, 31.7], [2.08, 1.48, 31.73], [4.17, -0.01, 31.75], [4.17, 2.95, 31.75], [4.17, 1.44, 29.82], [4.17, 4.45, 29.79], [2.08, 2.9, 29.79], [2.08, 0.06, 29.76]], "largest_force_eV_per_A": 0.027}, "notes_on_the_results": {"warnings": ["Alone, the slab of TiNiSn has states deep in its gap, as a face that isn't fully reconstructed does. Its bare levels, the dipole and the work may therefore be far from a real surface's."]}, "run_times": ["structure search with the learned potential PET-MAD and D3 (57 atoms): 94 s on 16 vCPUs (AMD EPYC).", "r²SCAN+rVV10 potentials and edges of a bulk crystal in our DFT code (3 atoms): 7 s on 16 vCPUs (AMD EPYC).", "HSE06 band edges of a bulk crystal in our DFT code (3 atoms): 9 s on 16 vCPUs (Intel Xeon).", "r²SCAN+rVV10 relaxation of a slab in our DFT code, 3 runs (24 to 57 atoms): 48 to 527 s each on 16 vCPUs (AMD EPYC, Intel Xeon).", "r²SCAN+rVV10 single point of a slab in our DFT code, 3 runs (24 to 57 atoms): 39 to 541 s each on 16 vCPUs (AMD EPYC)."]}